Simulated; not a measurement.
{"property": "nucleation of a metal on a surface: a small cluster, flat against heaped", "metal": "Mo", "atoms": 4, "substrate": "fluorinated α-Al₂O₃(0001), with 15.3 bridging F per nm²", "series": ["Mo clusters on fluorinated α-Al₂O₃(0001), with 15.3 bridging F per nm², by the number of atoms", "Clusters of 4 atoms on fluorinated α-Al₂O₃(0001), with 15.3 bridging F per nm², by the metal", "Clusters of 4 Mo atoms, by the substrate"], "slab": "The slab was cut from the bulk crystal, with 4 Al–O₃–Al layers, of which the lowest is held. Each outer Al and its three O were replaced by three F. Its back has the same ending, which is held too. Its cell has 126 atoms.", "method": "Plane-wave PAW DFT, with a dipole correction, a 2×2 k-mesh and 0.03 eV of Gaussian smearing, from which the energies are extrapolated to none. r²SCAN+rVV10 (cutoff 570 eV) chose the structures. PBEsol (510 eV) and rev-vdW-DF2 (510 eV) relaxed those again wherever they give a value, with no wider search. All are on r²SCAN+rVV10's lattice. HSE06+D3(BJ) (510 eV) gives single points on r²SCAN+rVV10's structures. In the DFT code each final energy had a search for lower electronic states with collinear spins, which doesn't try every magnetic order. There is no spin–orbit, zero-point or thermal term, and no vibrations were calculated. The free atom is in each method's lowest state, which needn't be the real atom's.", "search": "The learned potentials PET-MAD-S v1.6.0 and PET-OMat-S v1.0.0 (with D3) and a third one relaxed 486 random, grown and altered starts, and any that split or came within 4.3 Å of its periodic image was dropped. r²SCAN+rVV10 at 450 eV on a 1×1 k-mesh shifted off Γ began to relax 15 of their low structures, and went on with 6, of which 4 had the full settings. A potential also chose some of the relaxations' steps, but every structure here ends on DFT's own forces (at most 0.06 eV/Å, or 0.08 in the other relaxed methods).", "definitions": "A cluster is heaped if an atom sits on top of others, or stands over 1.2 Å above one and clearly further from the slab, so an upright one counts. Any other is called flat, and can be tilted, puckered or even three-dimensional. Either may be a saddle. One under which a bond of the slab has parted counts apart, as reacted. Reactions, alloying and defects weren't searched for. But for their difference, the energies are of the lower of flat and heaped, and a positive binding is a gain.", "known_errors": "This method missed our own marks against measurements. In r²SCAN+rVV10, dimers' binding on metals had a median error of 47% (0.09 eV; always guessing the measured median gives 34%), too strong in 6 of 14, with the right sign in 10 of 11 changes over 0.1 eV. Lone atoms' binding, nearly all on metals, had a median error of 26% (0.53 eV; always guessing the measured median gives 15%), too strong in 21 of 26, with the right sign in 48 of 62 changes over 0.1 eV. Whether the flat cluster of six is the lower gave the observed wetting in 50 of 59 pairs, and wrongly said 'wets' in 9 and 'does not wet' in 0, while guessing that metals alone are wetted gets 50. No nitride, silica or passivated face was among these. A search of twice the effort from another seed, on 25 random pairs of this sort, ended over 0.1 eV lower for 8 of 129 structures and as much higher for 1 (by at most 1.2 eV, or 11% of that one's binding against free atoms). It found 6 forms that the first hadn't, and missed 3. With a denser mesh (and a metal one layer thicker) or a wider sheet, the binding per atom of 12 clusters of four against free atoms moved by at most 0.09 eV (2%). Heaped less flat moved by at most 0.11 eV (10% of its mean size), but for one case whose new search missed the lowest heap, by 2.0 eV.", "note": "Its flat form's atoms differ in height by 1.0 Å, so that form isn't a level layer.", "energies_eV": {"heaped less flat, for the whole cluster (positive if flat is lower)": {"r²SCAN+rVV10": -0.03, "rev-vdW-DF2": -0.37, "HSE06+D3(BJ)": 0.2}, "binding per atom, against lone adatoms": {"r²SCAN+rVV10": 1.87, "PBEsol": 3.08, "rev-vdW-DF2": 2.82, "HSE06+D3(BJ)": 1.61}, "binding of the last atom, against a lone adatom": {"r²SCAN+rVV10": 3.35, "PBEsol": 4.76, "rev-vdW-DF2": 4.31}, "energy per atom over the bulk metal": {"r²SCAN+rVV10": 3.97, "PBEsol": 4.03, "rev-vdW-DF2": 3.79}, "binding per atom, against free atoms": {"r²SCAN+rVV10": 2.01, "PBEsol": 3.09, "rev-vdW-DF2": 2.97, "HSE06+D3(BJ)": 1.92}, "binding against two clusters, of 2 and 2 atoms": {"r²SCAN+rVV10": 2.36, "PBEsol": 3.03, "rev-vdW-DF2": 2.47, "HSE06+D3(BJ)": 1.85}}, "agreement_on_the_sign": {"heaped less flat, for the whole cluster (positive if flat is lower)": "the methods disagree", "binding per atom, against lone adatoms": "all 4 methods agree"}, "changes_of_form": ["In PBEsol the flat cluster became heaped."], "structures_in_r²SCAN+rVV10": {"surface_cell_ang": [[12.58, 0.0], [-6.29, 10.89]], "flat": {"shape": "three-dimensional", "raised_atoms": 0, "distances_between_neighbours_ang": [2.1, 2.1, 2.56, 2.57, 3.14, 3.17], "each_atom's_nearest_in_the_slab_ang": ["F 3.67", "F 3.24", "F 3.76", "F 2.80"], "heights_over_the_clean_slab's_highest_atom_but_H_ang": [3.62, 3.12, 3.61, 2.67], "largest_move_of_a_slab_atom_but_H_ang": 0.03, "bader_charge_e": 0.13, "atoms'_Hirshfeld_moments_muB": [2.2, -2.2, 2.2, -2.2], "moment_of_the_cell_muB": 0.0, "highest_filled_and_lowest_empty_level_on_the_mesh_from_the_vacuum_eV": [-3.91, -2.9], "binding_within_the_cluster_lifted_off_and_frozen_eV": 7.49, "binding_of_that_frozen_cluster_to_the_slab_eV": 0.53, "distance_to_its_periodic_image_ang": 9.5, "atoms_from_its_middle_ang": ["Mo 1.37 -0.77 0.36", "Mo 1.04 1.24 -0.13", "Mo -1.42 0.68 0.35", "Mo -0.99 -1.15 -0.58"], "nearest_slab_atoms_ang": ["F -1.69 -1.75 -3.23", "F 1.91 1.38 -3.26"]}, "heaped": {"shape": "three-dimensional", "raised_atoms": 3, "distances_between_neighbours_ang": [2.08, 2.09, 2.6, 2.65, 2.65, 2.66], "each_atom's_nearest_in_the_slab_ang": ["F 3.92", "F 4.29", "F 4.23", "F 2.65, F 2.71, F 2.98"], "heights_over_the_clean_slab's_highest_atom_but_H_ang": [3.76, 4.25, 3.98, 2.14], "largest_move_of_a_slab_atom_but_H_ang": 0.03, "bader_charge_e": 0.11, "atoms'_Hirshfeld_moments_muB": [1.0, -1.0, 1.0, -1.0], "moment_of_the_cell_muB": 0.0, "highest_filled_and_lowest_empty_level_on_the_mesh_from_the_vacuum_eV": [-3.32, -2.36], "binding_within_the_cluster_lifted_off_and_frozen_eV": 7.51, "binding_of_that_frozen_cluster_to_the_slab_eV": 0.54, "distance_to_its_periodic_image_ang": 10.1, "atoms_from_its_middle_ang": ["Mo 1.14 0.98 0.23", "Mo 0.83 -1.02 0.72", "Mo -1.41 0.28 0.45", "Mo -0.56 -0.24 -1.39"], "nearest_slab_atoms_ang": ["F -1.64 -1.41 -3.52", "F -0.56 1.43 -3.53", "F 1.38 -0.93 -3.54"]}}, "states_in_HSE06+D3(BJ)": {"flat": {"moment_of_the_cell_muB": 0.0, "highest_filled_and_lowest_empty_level_on_the_mesh_from_the_vacuum_eV": [-3.95, -2.7]}, "heaped": {"moment_of_the_cell_muB": 0.0, "highest_filled_and_lowest_empty_level_on_the_mesh_from_the_vacuum_eV": [-3.65, -2.16]}, "clean slab": {"band_edges_from_the_vacuum_on_a_3x3_mesh_through_Gamma_eV": [-10.19, -1.5]}, "D3's_part_of_heaped_less_flat_which_can_jump_with_coordination_eV": 0.1}, "lone_adatom": {"binding_against_the_free_atom_eV": {"r²SCAN+rVV10": 0.15, "PBEsol": 0.01, "rev-vdW-DF2": 0.14, "HSE06+D3(BJ)": 0.31}, "in_r²SCAN+rVV10": {"each_atom's_nearest_in_the_slab_ang": ["F 3.53"], "heights_over_the_clean_slab's_highest_atom_but_H_ang": [3.05], "largest_move_of_a_slab_atom_but_H_ang": 0.0, "bader_charge_e": 0.05, "atoms'_Hirshfeld_moments_muB": [5.9], "moment_of_the_cell_muB": 6.0, "highest_filled_and_lowest_empty_level_on_the_mesh_from_the_vacuum_eV": [-4.75, -1.79]}}, "free_atom's_unpaired_electrons": {"r²SCAN+rVV10": 6.0, "PBEsol": 6.0, "rev-vdW-DF2": 6.0, "HSE06+D3(BJ)": 6.0}, "bulk_metal_cohesive_energy_eV": {"r²SCAN+rVV10": 5.99, "PBEsol": 7.12, "rev-vdW-DF2": 6.76}, "clean_slab_in_r²SCAN+rVV10": {"band_edges_from_the_vacuum_on_a_3x3_mesh_through_Gamma_eV": [-9.32, -1.61]}, "other_runs": "Those of the lone adatom, the clean slab and the other references are in this pair's record of two atoms, and each smaller cluster's in its own.", "run_times": ["relaxations with a learned potential, and not DFT, 5 runs (130 atoms): 1 to 49 s each on one shared H100.", "search for a cluster's structures on the learned potential PET-MAD-S v1.6.0 (130 atoms): 1,494 s on 8 vCPUs (AMD EPYC).", "search for a cluster's structures on the learned potential PET-OMat-S v1.0.0 (130 atoms): 1,422 s on 8 vCPUs (AMD EPYC).", "r²SCAN+rVV10 points of a first look at a cluster, in the DFT code, 9 runs (130 atoms): 297 to 1,889 s each on 8 vCPUs (AMD EPYC 9755, Intel Xeon).", "r²SCAN+rVV10 points of a first look at a cluster (first steps chosen on PET-MAD-S v1.6.0, corrected to them), in the DFT code, 5 runs (130 atoms): 609 to 2,274 s each on 8 vCPUs (AMD EPYC 9755, Intel Xeon).", "r²SCAN+rVV10 points of a first look at a cluster (first steps chosen on PET-OMat-S v1.0.0, corrected to them), in the DFT code (130 atoms): 415 s on 8 vCPUs (AMD EPYC 9755).", "r²SCAN+rVV10 points that relax a cluster, in the DFT code, 3 runs (130 atoms): 165 to 649 s each on 8 vCPUs (AMD EPYC 9755, Intel Xeon).", "r²SCAN+rVV10 points that relax a cluster (first steps chosen on PET-MAD-S v1.6.0, corrected to them), in the DFT code, 3 runs (130 atoms): 184 to 644 s each on 8 vCPUs (AMD EPYC 9755).", "r²SCAN+rVV10 points that relax a cluster, with the search for lower states, in the DFT code, 2 runs (130 atoms): 900 to 2,106 s each on 16 vCPUs (AMD EPYC 9755, Intel Xeon).", "r²SCAN+rVV10 points that relax a cluster, with the search for lower states (first steps chosen on PET-MAD-S v1.6.0, corrected to them), in the DFT code, 2 runs (130 atoms): 1,101 to 1,286 s each on 16 vCPUs (AMD EPYC, Intel Xeon).", "PBEsol points that relax a cluster, with the search for lower states, in the DFT code, 2 runs (130 atoms): 633 to 786 s each on 16 vCPUs (AMD EPYC, Intel Xeon).", "rev-vdW-DF2 points that relax a cluster, with the search for lower states, in the DFT code (130 atoms): 610 s on 16 vCPUs (Intel Xeon).", "HSE06+D3(BJ) single point of a cluster on its slab, with the search for lower states, in the DFT code, 2 runs (130 atoms): 88 to 114 s each on one H100.", "r²SCAN+rVV10 single points of a cluster lifted off its slab, with the search for lower states, in the DFT code, 2 runs (4 atoms): 184 to 348 s each on 8 vCPUs (AMD EPYC, Intel Xeon).", "PBEsol points that relax a cluster, with the search for lower states (first steps chosen on PET-MAD-S v1.6.0, corrected to them), in the DFT code (130 atoms): 476 s on 16 vCPUs (Intel Xeon).", "rev-vdW-DF2 points that relax a cluster, with the search for lower states (first steps chosen on PET-MAD-S v1.6.0, corrected to them), in the DFT code (130 atoms): 647 s on 16 vCPUs (AMD EPYC)."]}